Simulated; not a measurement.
{"material": "P-4m2 Si₃Ge(112) [diamond structure (110)] on Pnnm InS(100)", "family": "junctions of semiconductors and insulators", "design": {"substrate": "InS", "film": "Si3Ge", "fit": 1}, "method": "One abrupt interface between two stoichiometric slabs in vacuum, at 0 K, with the film strained to the substrate. Indices are on the axes of each space group's standard setting. Each crystal was relaxed beforehand in r²SCAN+rVV10 in VASP. The learned potential PET-MAD ranked its faces and endings, and with D3 chose the arrangement, and but for magnetic metals and some other magnets set the film's thinning and inner displacements and each slab's far face, which DFT holds as they are. r²SCAN+rVV10 in our DFT code (PAW, 480 eV, dipole correction) relaxed up to 6 Å on each side of the interface, and the same atoms of each slab alone, for up to three pairs of endings. The values are those of the pair with the highest work of separation less the cost of its two cuts, which is the potential's less what the bare slabs gain in DFT. Band edges are those of the unstrained bulk crystals in HSE06, plus any spin–orbit shift from r²SCAN in VASP, lined up by the atoms' potentials in each slab's middle, and followed to the interface along any field there.", "check_against_measurements": {"summary": "The valence offsets were compared with published measurements on 103 pairs, whatever face was measured, and the conduction offsets on 40, many of them derived from measured gaps. They were 0.91 and 0.93 eV off (root mean square). Half of the valence offsets were within 0.38 eV, but 19 missed by over 1 eV, and the worst by 3.9 eV. Sorted afterwards, those with a face that is said to be made neutral by a partly filled plane, or with a warning of a field, did no better than predicting no change, and those with a gap of over 6 eV were about 1.2 eV off. The work and the dipole are unchecked. About a fifth of the library was added after this comparison: most of its magnets, ordered alloys and semimetals, every crystal of over 24 atoms, and those with Pr, Nd or a noble gas.", "properties": {"valence offset": {"bar": "missed, with a mean error in a change of 0.92 eV, against a bar of 0.35 and 1.76 for predicting no change", "least_change_taken_as_resolved": "0.95 eV"}, "conduction offset": {"bar": "missed, with a mean error in a change of 0.70 eV, against a bar of 0.35 and 1.42 for predicting no change", "least_change_taken_as_resolved": "0.95 eV"}}}, "warnings": ["Si₃Ge is a small ordered cell, which stands for a crystal whose mixed atoms are usually disordered. Its gap and band edges may differ from a random one's by a few tenths of an eV.", "Nothing tests how far the two crystals would react in time, or whether this interface could be grown. Other faces, endings or oxygen contents can give very different values."], "caution": "Some of these results are doubtful; see the notes after them.", "substrate": {"formula": "InS", "space_group": "Pnnm", "lattice_lengths_A": [4.488, 10.7, 3.954], "face": "(100)", "cells_in_the_ending": 1, "outer_planes_before_relaxing": "S, In at 1.6 Å, S at 2.2 Å, In at 2.7 Å (the cut goes through a plane of S₂, and leaves it partly filled, with S)", "on_the_relaxed_bare_face": "each element's outermost atom lies at a depth of 0.0 Å for S and 1.4 Å for In", "hse06_gap_eV": 1.89, "r2scan_rvv10_gap_without_spin_orbit_coupling_eV": 1.48, "spin_orbit_coupling_included": true, "bare_ionisation_energy_eV": 7.33, "bare_electron_affinity_eV": 5.44}, "film": {"formula": "Si3Ge", "space_group": "P-4m2", "lattice_lengths_A": [3.868, 3.868, 5.496], "face": "(112)", "cells_in_the_ending": 1, "outer_planes_before_relaxing": "Si₃Ge, Si₃Ge at 2.0 Å", "on_the_relaxed_bare_face": "each element's outermost atom lies at a depth of 0.0 Å for Ge and 0.3 Å for Si", "note": "The lattice lengths are the unstrained crystal's, and the bare levels the strained film's.", "hse06_gap_eV": 0.82, "r2scan_rvv10_gap_without_spin_orbit_coupling_eV": 0.47, "spin_orbit_coupling_included": true, "bare_ionisation_energy_eV": 5.23, "bare_electron_affinity_eV": 4.41}, "fit": "2 cells of Si₃Ge(112) on 2 of InS(100), with [11-1] along [001], in 84.6 Å² and 184 atoms; the film is strained by +2.0% and −2.2% in the plane and +0.5% along its normal", "values": {"valence_offset_eV": 1.67, "conduction_offset_eV": 0.6, "work_of_separation_J_per_m2": 1.13, "shortest_distance_across_A": 2.17, "interface_dipole_eV": -0.43, "alignment": "staggered (type II), with the lower conduction edge in InS and the higher valence edge in Si₃Ge"}, "standard_errors": {"valence_offset_eV": 0.2, "conduction_offset_eV": 0.2, "interface_dipole_eV": 0.2}, "definitions": {"valence_offset_eV": "The film's valence edge less the substrate's.", "conduction_offset_eV": "The film's conduction edge less the substrate's.", "work_of_separation_J_per_m2": "The energy to part the interface into two relaxed slabs, with the film still strained.", "shortest_distance_across_A": "The shortest distance between an atom of the substrate and one of the film.", "interface_dipole_eV": "How far joining raises the film's levels against the substrate's, from where a common vacuum level puts them.", "standard_errors": "Rough allowances for tied endings, a field in a slab, charge in r²SCAN's bands or a semimetal's gap on the k-mesh. They aren't statistical, and leave out the method's own error."}, "search": ["the learned potential PET-MAD, with D3's dispersion, relaxed 32 placings, and has a work of separation of 1.10 J/m² for this one", "InS ends, before relaxing and in one cell of its face, in S, In at 1.6 Å, S at 2.2 Å, In at 2.7 Å (the cut goes through a plane of S₂, and leaves it partly filled, with S)", "Si₃Ge ends, before relaxing and in one cell of its face, in Si₃Ge, Si₃Ge at 2.0 Å", "Si₃Ge's indices are on its ordered cell's axes, and its (112) is the (110) face of its parent diamond structure", "the far face of Si₃Ge, away from the interface, is capped with hydrogen, which the count of atoms includes"], "other_endings": [], "bonding": "shortest distance across 2.17 Å (Si–S, the film's atom first); contacts within 1.17 times their covalent radii and 0.7 Å of both atoms' shortest: Si–S 2.4 per nm² at 2.17 Å, Si–In 1.2 per nm² at 2.63 Å, Ge–In 1.2 per nm² at 2.66 Å", "structure": {"cell_A": [[7.909, 0.0, 0.0], [0.0, 10.7, 0.0], [0.0, 0.0, 64.0]], "symbols": "S In S In In S S In In S S In In S S In In S S In In S S In In S S In In S S In In S S In In S In S S In S In In S S In In S S In In S S In In S S In In S S In In S S In In S S In In S S In In S In S Si Ge Si Si Si Ge Si Si Si Ge Si Si Si Ge Si Si Si Ge Si Si Si Ge Si Si Si Ge Si Si Si Ge Si Si Si Ge Si Si Si Ge Si Si Si Ge Si Si Si Ge Si Si H H H H Si Ge Si Si Si Ge Si Si Si Ge Si Si Si Ge Si Si Si Ge Si Si Si Ge Si Si Si Ge Si Si Si Ge Si Si Si Ge Si Si Si Ge Si Si Si Ge Si Si Si Ge Si Si H H H H", "substrate_atoms": 80, "positions_from_the_learned_potential_A": [[0.0, 6.6, 7.74], [1.98, 6.92, 9.08], [1.98, 9.19, 10.23], [1.97, 4.71, 10.94], [0.0, 9.35, 11.79], [7.9, 3.4, 11.95], [0.01, 6.92, 12.6], [7.91, 1.15, 13.08], [1.98, 6.64, 14.22], [1.98, 1.64, 14.65], [1.98, 9.06, 14.81], [1.98, 4.07, 15.29], [0.0, 9.42, 16.41], [0.0, 3.71, 16.89], [0.0, 6.99, 17.06], [0.0, 1.28, 17.53], [1.98, 6.62, 18.66], [1.98, 1.64, 19.13], [1.98, 9.06, 19.3], [1.98, 4.07, 19.78], [0.0, 9.42, 20.9], [0.0, 3.71, 21.38], [0.0, 6.99, 21.55], [0.0, 1.28, 22.02], [1.98, 6.62, 23.15], [1.98, 1.64, 23.62], [1.98, 9.06, 23.79], [1.98, 4.07, 24.27], [0.0, 9.42, 25.39], [0.0, 3.73, 25.87], [0.01, 7.13, 26.38], [0.02, 1.28, 26.46], [2.0, 6.47, 27.83], [1.98, 1.46, 28.1], [2.02, 8.23, 29.64], [1.99, 3.91, 28.82], [7.91, 8.97, 30.91], [7.91, 3.66, 30.34], [7.9, 1.11, 30.65], [2.0, 1.57, 32.29], [3.96, 6.6, 7.74], [5.94, 6.92, 9.08], [5.94, 9.19, 10.23], [5.93, 4.71, 10.94], [3.96, 9.35, 11.79], [3.95, 3.4, 11.95], [3.96, 6.92, 12.6], [3.95, 1.15, 13.08], [5.94, 6.64, 14.22], [5.93, 1.64, 14.65], [5.93, 9.06, 14.81], [5.93, 4.07, 15.29], [3.95, 9.42, 16.41], [3.95, 3.71, 16.89], [3.95, 6.99, 17.06], [3.95, 1.28, 17.53], [5.93, 6.62, 18.66], [5.93, 1.64, 19.13], [5.93, 9.06, 19.3], [5.93, 4.07, 19.78], [3.95, 9.42, 20.9], [3.95, 3.71, 21.38], [3.95, 6.99, 21.55], [3.95, 1.28, 22.02], [5.93, 6.62, 23.15], [5.93, 1.64, 23.62], [5.93, 9.06, 23.79], [5.93, 4.07, 24.27], [3.95, 9.42, 25.39], [3.95, 3.73, 25.87], [3.97, 7.13, 26.36], [3.96, 1.28, 26.47], [5.94, 6.46, 27.8], [5.94, 1.44, 28.08], [5.95, 7.69, 30.03], [5.94, 3.9, 28.78], [4.01, 8.95, 30.98], [3.98, 3.65, 30.34], [4.01, 1.09, 30.64], [5.95, 1.64, 32.34], [3.92, 7.95, 55.05], [5.94, 6.68, 55.03], [1.95, 6.67, 55.02], [0.01, 8.01, 55.02], [1.94, 5.3, 53.12], [3.95, 9.33, 53.11], [7.89, 9.34, 53.09], [5.94, 5.32, 53.08], [7.87, 7.98, 51.18], [1.97, 6.67, 51.16], [5.91, 6.66, 51.15], [3.97, 8.0, 51.13], [5.88, 5.31, 49.23], [7.9, 9.35, 49.22], [3.93, 9.34, 49.2], [1.98, 5.33, 49.2], [3.92, 7.98, 47.28], [5.93, 6.67, 47.27], [1.96, 6.66, 47.26], [0.02, 8.01, 47.25], [1.95, 5.31, 45.33], [3.96, 9.35, 45.32], [7.9, 9.34, 45.31], [5.96, 5.33, 45.3], [7.89, 7.98, 43.38], [1.99, 6.67, 43.38], [5.93, 6.66, 43.36], [3.99, 8.01, 43.35], [5.92, 5.31, 41.44], [0.03, 9.35, 41.43], [3.97, 9.34, 41.41], [2.02, 5.33, 41.41], [3.95, 7.98, 39.49], [5.97, 6.67, 39.48], [2.0, 6.66, 39.47], [0.05, 8.01, 39.46], [1.98, 5.34, 37.52], [3.98, 9.31, 37.49], [0.03, 9.31, 37.49], [5.98, 5.35, 37.49], [7.91, 7.95, 35.52], [2.0, 6.59, 35.46], [5.95, 6.6, 35.48], [4.01, 7.96, 35.48], [5.89, 5.52, 33.36], [0.01, 9.34, 33.57], [3.98, 9.38, 33.6], [2.05, 5.48, 33.26], [3.92, 8.86, 56.24], [5.96, 5.74, 56.26], [1.92, 5.79, 56.23], [0.02, 8.9, 56.21], [3.92, 2.6, 55.05], [5.94, 1.33, 55.03], [1.95, 1.32, 55.02], [0.01, 2.66, 55.02], [1.94, 10.65, 53.12], [3.95, 3.98, 53.11], [7.89, 3.99, 53.09], [5.94, 10.67, 53.08], [7.87, 2.63, 51.18], [1.97, 1.32, 51.16], [5.91, 1.31, 51.15], [3.97, 2.65, 51.13], [5.88, 10.66, 49.23], [7.9, 4.0, 49.22], [3.93, 3.99, 49.2], [1.98, 10.68, 49.2], [3.92, 2.63, 47.28], [5.93, 1.32, 47.27], [1.96, 1.31, 47.26], [0.02, 2.66, 47.25], [1.95, 10.66, 45.33], [3.96, 4.0, 45.32], [7.9, 3.99, 45.31], [5.96, 10.68, 45.3], [7.89, 2.63, 43.38], [1.99, 1.32, 43.38], [5.93, 1.31, 43.36], [3.99, 2.66, 43.35], [5.92, 10.66, 41.44], [0.03, 4.0, 41.43], [3.97, 3.99, 41.41], [2.02, 10.68, 41.41], [3.95, 2.63, 39.49], [5.97, 1.32, 39.48], [2.0, 1.31, 39.47], [0.05, 2.66, 39.46], [1.98, 10.64, 37.57], [3.98, 4.02, 37.54], [0.02, 4.02, 37.54], [5.98, 10.65, 37.54], [0.01, 2.68, 35.62], [2.0, 1.35, 35.67], [5.96, 1.35, 35.68], [4.0, 2.66, 35.58], [5.94, 0.03, 33.76], [0.02, 4.34, 33.88], [3.97, 4.33, 33.94], [2.01, 10.69, 33.73], [3.92, 3.51, 56.24], [5.96, 0.39, 56.26], [1.92, 0.44, 56.23], [0.02, 3.55, 56.21]], "relaxed_positions_A": [[0.0, 6.6, 7.74], [1.98, 6.92, 9.08], [1.98, 9.19, 10.23], [1.97, 4.71, 10.94], [0.0, 9.35, 11.79], [7.9, 3.4, 11.95], [0.01, 6.92, 12.6], [7.91, 1.15, 13.08], [1.98, 6.64, 14.22], [1.98, 1.64, 14.65], [1.98, 9.06, 14.81], [1.98, 4.07, 15.29], [0.0, 9.42, 16.41], [0.0, 3.71, 16.89], [0.0, 6.99, 17.06], [0.0, 1.28, 17.53], [1.98, 6.62, 18.66], [1.98, 1.64, 19.13], [1.98, 9.06, 19.3], [1.98, 4.07, 19.78], [0.0, 9.42, 20.9], [0.0, 3.71, 21.38], [0.0, 6.99, 21.55], [0.0, 1.28, 22.02], [1.98, 6.62, 23.15], [1.98, 1.64, 23.62], [1.98, 9.06, 23.79], [1.98, 4.07, 24.27], [0.0, 9.42, 25.39], [0.0, 3.71, 25.84], [0.02, 7.11, 26.32], [0.01, 1.27, 26.51], [1.99, 6.53, 27.88], [1.98, 1.51, 28.09], [2.01, 8.48, 29.45], [1.99, 3.95, 28.87], [7.92, 8.96, 30.93], [7.9, 3.66, 30.35], [7.88, 1.1, 30.72], [2.0, 1.63, 32.32], [3.96, 6.6, 7.74], [5.94, 6.92, 9.08], [5.94, 9.19, 10.23], [5.93, 4.71, 10.94], [3.96, 9.35, 11.79], [3.95, 3.4, 11.95], [3.96, 6.92, 12.6], [3.95, 1.15, 13.08], [5.94, 6.64, 14.22], [5.93, 1.64, 14.65], [5.93, 9.06, 14.81], [5.93, 4.07, 15.29], [3.95, 9.42, 16.41], [3.95, 3.71, 16.89], [3.95, 6.99, 17.06], [3.95, 1.28, 17.53], [5.93, 6.62, 18.66], [5.93, 1.64, 19.13], [5.93, 9.06, 19.3], [5.93, 4.07, 19.78], [3.95, 9.42, 20.9], [3.95, 3.71, 21.38], [3.95, 6.99, 21.55], [3.95, 1.28, 22.02], [5.93, 6.62, 23.15], [5.93, 1.64, 23.62], [5.93, 9.06, 23.79], [5.93, 4.07, 24.27], [3.95, 9.42, 25.39], [3.95, 3.71, 25.84], [3.94, 7.11, 26.31], [3.95, 1.27, 26.51], [5.94, 6.47, 27.76], [5.94, 1.48, 28.07], [5.94, 7.84, 29.88], [5.94, 3.94, 28.82], [3.97, 8.94, 30.98], [3.98, 3.65, 30.35], [4.01, 1.09, 30.7], [5.94, 1.71, 32.4], [3.92, 7.94, 55.07], [5.93, 6.67, 55.05], [1.95, 6.66, 55.04], [0.01, 7.99, 55.03], [1.94, 5.29, 53.13], [3.95, 9.32, 53.12], [7.89, 9.33, 53.11], [5.94, 5.31, 53.1], [7.86, 7.97, 51.19], [1.96, 6.66, 51.18], [5.91, 6.65, 51.16], [3.96, 7.99, 51.15], [5.88, 5.29, 49.24], [7.89, 9.34, 49.24], [3.92, 9.33, 49.22], [1.98, 5.32, 49.21], [3.91, 7.97, 47.3], [5.92, 6.66, 47.29], [1.96, 6.65, 47.27], [0.01, 8.0, 47.27], [1.94, 5.29, 45.35], [3.96, 9.34, 45.34], [7.9, 9.33, 45.33], [5.95, 5.32, 45.32], [7.88, 7.97, 43.4], [1.99, 6.66, 43.39], [5.93, 6.65, 43.38], [3.98, 8.0, 43.37], [5.92, 5.29, 41.45], [0.02, 9.34, 41.44], [3.96, 9.33, 41.43], [2.02, 5.32, 41.42], [3.95, 7.97, 39.5], [5.96, 6.66, 39.5], [1.99, 6.65, 39.48], [0.05, 8.0, 39.47], [1.97, 5.35, 37.52], [3.97, 9.3, 37.51], [0.02, 9.3, 37.51], [5.97, 5.36, 37.49], [7.9, 7.98, 35.53], [1.99, 6.63, 35.48], [5.95, 6.63, 35.49], [4.0, 7.98, 35.49], [5.91, 5.55, 33.36], [0.01, 9.35, 33.55], [3.97, 9.37, 33.58], [2.05, 5.49, 33.28], [3.92, 8.85, 56.26], [5.96, 5.73, 56.27], [1.92, 5.78, 56.24], [0.02, 8.89, 56.23], [3.92, 2.59, 55.07], [5.93, 1.32, 55.05], [1.95, 1.31, 55.04], [0.01, 2.64, 55.03], [1.94, 10.64, 53.13], [3.95, 3.97, 53.12], [7.89, 3.98, 53.11], [5.94, 10.66, 53.1], [7.86, 2.62, 51.19], [1.96, 1.31, 51.18], [5.91, 1.3, 51.16], [3.96, 2.64, 51.15], [5.88, 10.64, 49.24], [7.89, 3.99, 49.24], [3.92, 3.98, 49.22], [1.98, 10.67, 49.21], [3.91, 2.62, 47.3], [5.92, 1.31, 47.29], [1.96, 1.3, 47.27], [0.01, 2.65, 47.27], [1.94, 10.64, 45.35], [3.96, 3.99, 45.34], [7.9, 3.98, 45.33], [5.95, 10.67, 45.32], [7.88, 2.62, 43.4], [1.99, 1.31, 43.39], [5.93, 1.3, 43.38], [3.98, 2.65, 43.37], [5.92, 10.64, 41.45], [0.02, 3.99, 41.44], [3.96, 3.98, 41.43], [2.02, 10.67, 41.42], [3.95, 2.62, 39.5], [5.96, 1.31, 39.5], [1.99, 1.3, 39.48], [0.05, 2.65, 39.47], [1.97, 10.63, 37.6], [3.98, 4.02, 37.55], [0.02, 4.01, 37.55], [5.97, 10.62, 37.57], [-0.0, 2.64, 35.62], [1.99, 1.31, 35.69], [5.96, 1.3, 35.7], [4.0, 2.62, 35.59], [5.93, 0.02, 33.76], [0.02, 4.35, 33.97], [3.99, 4.35, 34.03], [2.01, 10.7, 33.74], [3.92, 3.5, 56.26], [5.96, 0.38, 56.27], [1.92, 0.43, 56.24], [0.02, 3.54, 56.23]], "largest_force_eV_per_A": 0.051}, "notes_on_the_results": {"warnings": ["InS's bare levels, and so the dipole, are those of its partly filled plane, and may be far from a real surface's. So may the line-up, where the crystals hardly bond.", "Alone, the slab of Si₃Ge has states deep in its gap, as a face that isn't fully reconstructed does. Its bare levels, the dipole and the work may therefore be far from a real surface's, and so may the line-up where the crystals hardly bond.", "In r²SCAN's narrower gaps the two crystals' bands overlap, so charge that passes between them may make the offsets too small.", "The joined cell has rearranged, moving an atom of S in InS by 2.0 Å, and another search could end elsewhere."]}, "run_times": ["structure search with the learned potential PET-MAD and D3 (184 atoms): 293 s on 16 vCPUs (Intel Xeon).", "r²SCAN+rVV10 potentials and edges of a bulk crystal in our DFT code, 2 runs (4 to 8 atoms): 4 to 10 s each on 16 vCPUs (AMD EPYC, Intel Xeon).", "HSE06 band edges of a bulk crystal in our DFT code, 2 runs (4 to 8 atoms): 7 to 8 s each on 16 vCPUs (AMD EPYC).", "r²SCAN+rVV10 relaxation of a slab in our DFT code, 3 runs (80 to 184 atoms): 77 to 313 s each on 16 vCPUs (AMD EPYC).", "r²SCAN+rVV10 single point of a slab in our DFT code, 3 runs (80 to 184 atoms): 56 to 201 s each on 16 vCPUs (AMD EPYC, Intel Xeon)."]}